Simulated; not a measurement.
{"title": "Diffusion of Cl through V, as an interstitial", "series": ["Cl in elemental metals, between the sites", "Light impurities in V, between the sites"], "method": "Plane-wave PAW DFT in VASP 6.6.1, in a neutral periodic cell of the ideal crystal, of fixed size, with no spin–orbit coupling. The supercells have no spin, though PBEsol tested the guest's main structures for a moment. The learned potentials PET-OMat-S 1.0 and PET-MAD-S 1.6 proposed structures and shaped the optimiser's steps, and give none of the values. r²SCAN relaxed them with quicker settings: a coarse 2×2×2 k-mesh, a smearing of 0.2 eV, a cutoff of 400 eV, and softer PAW datasets, some with fewer semicore shells. Those also gave the guest's force constants, by central differences with the host held still. Its final energies are single points at 500 eV, with the recommended or harder datasets, on a 5×5×5 mesh in the coarse mesh's density (Harris's energy), extrapolated from a smearing of 0.1 eV to none. For those each structure was given any symmetry that it had within 0.1 Å, and stretched to those datasets' lattice, which was relaxed at 800 eV. r²SCAN+rVV10, PBEsol and RPBE gave single points at those structures on the coarse mesh, stretched to each one's own lattice (for r²SCAN+rVV10 only to first order, by the pressure), and take r²SCAN's correction for the mesh and its force constants. Each relaxed its own gases and elements.", "search": "Between them the potentials found 3 forms and tried 30 paths. r²SCAN's runs on those that could matter numbered 5 for single points, 1 for relaxations and 1 for searches for saddles. Each new saddle that converged was followed down to its ends. Twenty random cases were searched again, harder and from another seed but with the same potentials. They gave no path that was over 0.02 eV (1%) lower. The guest may push out a host atom that stays near, but the crystal has no other defect. In a real film, grain boundaries are often much faster than the lattice.", "definitions": "A migration barrier is the highest saddle of the lowest path found on which the guest can travel without end in those directions, over its lowest form. Directions are on the conventional cell's three axes. The diffusivity is a lone interstitial's, from harmonic transition-state theory for each hop found, summed over the crystal's network of them. It counts only the guest's own vibrations, and leaves out the host's, tunnelling, recrossing, expansion, melting and changes of phase. The theory fails where a barrier is under a few kT, and an error of 0.1 eV is 0.75 decades at 400 °C. The activation energy and D₀ are those of the tangent to ln D against 1/kT. The permeability is the interstitials' steady flux times a film's thickness, with 1 bar of each named gas on one side and no guest on the other. It assumes a dilute solution, surfaces in equilibrium with the gases, and that no compound of the guest forms, so under a reactive gas it's only a coefficient, to be scaled down to the guest's real activity. A relaxation volume is the defect's swelling of the crystal at a fixed shape: the rise in the cell's pressure times its volume, over the bulk modulus for an even scaling of the perfect crystal. A free crystal's can differ much where the crystal is anisotropic or its atoms shift under pressure, and a small one even in sign. The strain energy is roughly what the even swelling would release, and hasn't been taken off.", "known_errors": "We found no sound measurement for this sort of guest and host, so these values are unchecked. In tests, a still finer mesh moved barriers by up to 0.04 eV (3%) in eight cases, harder datasets at 600 eV by up to 0.01 eV (1%) in six, and a self-consistent density by as much in five. The fine mesh's own correction can be 0.2 eV (about 10%), so the path that the coarse one chose may not be quite the lowest. The cell's size wasn't tested. Relaxation volumes come from the coarse mesh, and were up to 12% off for five interstitials, and probably about 20% for copper's vacancy, though one doubtful test gave 50%. A hop that seemed to lie well under the highest had only one single point, which can miss its top.", "doubts": ["In tests with spin in another program, r²SCAN gave this crystal moments, alone or around a vacancy, which are probably an error of that functional. These runs leave them out."], "host": {"name": "V", "structure": "body-centred cubic", "space_group": "Im-3m (229)", "r²SCAN lattice constants, Å": [2.986, 2.986, 2.986], "r²SCAN bulk modulus, under a uniform stretch with no relaxation, GPa": 194, "supercell": "108 sites, about 13 Å or more from their images"}, "traps": "In r²SCAN, a vacancy binds this guest by 2.38 eV. Such traps lower the effective diffusivity, but not the steady permeation by interstitials.", "values": {"migration barrier in all three dimensions, eV": {"static": {"r²SCAN": 0.7, "r²SCAN+rVV10": 0.71, "PBEsol": 0.71, "RPBE": 0.67}, "with zero-point energies": {"r²SCAN": 0.67, "r²SCAN+rVV10": 0.69, "PBEsol": 0.69, "RPBE": 0.64}}, "agreement": "r²SCAN, r²SCAN+rVV10, PBEsol and RPBE put the lowest static barrier from 0.67 to 0.71 eV, a spread of 6% of r²SCAN's value.", "diffusivity": {"log₁₀ D, with D in m²/s": {"100 °C": {"r²SCAN": -16.2, "r²SCAN+rVV10": -16.3, "PBEsol": -16.4, "RPBE": -15.8}, "400 °C": {"r²SCAN": -12.0, "r²SCAN+rVV10": -12.1, "PBEsol": -12.1, "RPBE": -11.8}, "800 °C": {"r²SCAN": -10.0, "r²SCAN+rVV10": -10.1, "PBEsol": -10.1, "RPBE": -9.9}}, "activation energy at 400 °C, eV": {"r²SCAN": 0.69, "r²SCAN+rVV10": 0.71, "PBEsol": 0.71, "RPBE": 0.67}, "log₁₀ D₀ at 400 °C, with D₀ in m²/s": {"r²SCAN": -6.8, "r²SCAN+rVV10": -6.8, "PBEsol": -6.8, "RPBE": -6.8}}, "log₁₀ of the permeability, in atoms m⁻¹ s⁻¹": {"under Cl₂": {"100 °C": {"r²SCAN": -2.4, "r²SCAN+rVV10": -0.4, "PBEsol": -2.2, "RPBE": -11.6}, "400 °C": {"r²SCAN": 6.5, "r²SCAN+rVV10": 7.5, "PBEsol": 6.5, "RPBE": 1.4}, "800 °C": {"r²SCAN": 10.6, "r²SCAN+rVV10": 11.3, "PBEsol": 10.7, "RPBE": 7.4}}, "under HCl and H₂": {"100 °C": {"r²SCAN": -15.7, "r²SCAN+rVV10": -13.6, "PBEsol": -15.0, "RPBE": -24.0}, "400 °C": {"r²SCAN": -1.1, "r²SCAN+rVV10": 0.0, "PBEsol": -0.7, "RPBE": -5.7}, "800 °C": {"r²SCAN": 5.7, "r²SCAN+rVV10": 6.5, "PBEsol": 6.0, "RPBE": 2.8}}}}, "the lowest form, in r²SCAN": {"form": "The guest lies 1.49 Å from the nearest site, which is one of V.", "guest's nearest atoms' distances, Å": {"V": [2.12, 2.12, 2.23, 2.23, 2.23, 2.23]}, "guest's Bader charge, e": -1.33, "guest's Bader volume, Å³": 14.5, "quanta of the guest's vibrations, meV": [45, 45, 59], "relaxation volume, Å³": 17.1, "strain energy of the fixed cell, eV": 0.12, "atoms around the guest (x y z from it, Å)": "V 0.00 0.00 -2.12; V 0.00 0.00 2.12; V 1.57 -1.57 0.00; V -1.57 1.57 0.00; V 1.57 1.57 0.00; V -1.57 -1.57 0.00; V 0.00 -3.01 1.54; V -3.01 0.00 1.54; V 3.01 0.00 -1.54; V 0.00 3.01 -1.54; V 3.01 0.00 1.54; V 0.00 3.01 1.54; V 0.00 -3.01 -1.54; V -3.01 0.00 -1.54"}, "the highest saddle for travel in all three dimensions, in r²SCAN": {"on a hop in which": "the guest moves 1.49 Å", "form": "The guest lies 1.67 Å from the nearest site, which is one of V.", "guest's nearest atoms' distances, Å": {"V": [2.17, 2.17, 2.17, 2.17, 2.65, 2.65, 2.65, 2.65]}, "guest's Bader charge, e": -1.2, "guest's Bader volume, Å³": 14.8, "quanta of the guest's vibrations across the path, meV": [51, 51], "relaxation volume, Å³": 17.9, "strain energy of the fixed cell, eV": 0.13, "atoms around the guest (x y z from it, Å)": "V 0.00 -0.76 -2.03; V -2.03 0.76 0.00; V 0.00 -0.76 2.03; V 2.03 0.76 0.00; V 1.50 -2.18 0.00; V 0.00 2.18 -1.50; V 0.00 2.18 1.50; V -1.50 -2.18 0.00"}, "path": {"about": "These hops can be repeated without end, with any steps between forms that differ by under 0.35 Å, which are taken to have no barrier and aren't listed. Energies here are r²SCAN's with the quicker settings, which can be 0.1 eV or more off, over form A, which is the lowest. A form with no energy wasn't fully relaxed in DFT, and its shape may be a learned potential's.", "forms": {"A": {"energy, eV": 0.0, "form": "The guest lies 1.49 Å from the nearest site, which is one of V.", "guest's nearest atoms' distances, Å": {"V": [2.12, 2.12, 2.23, 2.23, 2.23, 2.23]}}}, "hops": [{"from": "A", "to": "A", "in which": "the guest moves 1.49 Å", "top, eV": 0.7}]}, "run_times": ["a perfect crystal, relaxed in r²SCAN in VASP, 3 runs (1 atoms): 53 to 103 s each on 32 vCPUs (AMD EPYC, Intel Xeon).", "a perfect crystal, relaxed in PBEsol in VASP, 2 runs (1 atoms): 34 to 40 s each on 32 vCPUs (AMD EPYC, Intel Xeon).", "a perfect crystal, relaxed in RPBE in VASP, 2 runs (1 atoms): 36 to 37 s each on 32 vCPUs (Intel Xeon).", "a perfect crystal, relaxed in r²SCAN+rVV10 in VASP, 2 runs (1 atoms): 78 to 111 s each on 32 vCPUs (AMD EPYC).", "a reference gas, relaxed in r²SCAN in VASP, with its vibrations, 3 runs (2 atoms): 197 to 272 s each on 16 vCPUs (AMD EPYC).", "a reference gas, relaxed in PBEsol in VASP, with its vibrations, 3 runs (2 atoms): 118 to 195 s each on 16 vCPUs (AMD EPYC).", "a reference gas, relaxed in RPBE in VASP, with its vibrations, 3 runs (2 atoms): 90 to 118 s each on 16 vCPUs (AMD EPYC).", "a reference gas, relaxed in r²SCAN+rVV10 in VASP, with its vibrations, 3 runs (2 atoms): 550 to 918 s each on 16 vCPUs (AMD EPYC).", "single points in r²SCAN and r²SCAN+rVV10 in VASP, with Bader charges by critic2, and r²SCAN's levels on the fine mesh, 3 runs (108 to 109 atoms): 4,660 to 7,346 s each on 32 vCPUs (AMD EPYC).", "a PBEsol single point in VASP, on the coarse mesh, 3 runs (108 to 109 atoms): 1,324 to 1,679 s each on 16 vCPUs (AMD EPYC, Intel Xeon).", "a RPBE single point in VASP, on the coarse mesh, 3 runs (108 to 109 atoms): 1,564 to 1,860 s each on 16 vCPUs (AMD EPYC, Intel Xeon).", "a search for forms and paths with the learned potential PET-OMat-S 1.0, which only proposes structures (109 atoms): 216 s on 8 vCPUs (Intel Xeon).", "a search for forms and paths with the learned potential PET-MAD-S 1.6, which only proposes structures (109 atoms): 676 s on 8 vCPUs (AMD EPYC).", "the choice of the next runs, with any further paths from the learned potential PET-OMat-S 1.0, 3 runs: 1 to 2 s each on 4 vCPUs (AMD EPYC, Intel Xeon).", "a r²SCAN single point in VASP, to screen a proposed structure, 5 runs (109 atoms): 1,182 to 2,579 s each on 16 vCPUs (AMD EPYC, Intel Xeon).", "a r²SCAN relaxation in VASP, with the guest's force constants (109 atoms): 4,140 s on 32 vCPUs (AMD EPYC).", "a r²SCAN search for a saddle in VASP, with the guest's force constants and a descent to its ends (109 atoms): 8,650 s on 32 vCPUs (Intel Xeon).", "PBEsol single points in VASP, with and without spin, 2 runs (109 atoms): 3,384 to 3,414 s each on 16 vCPUs (Intel Xeon)."]}